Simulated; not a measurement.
{"property": "segregation of a dopant, solute or vacancy to a planar fault", "host": "GaN", "host_structure": "wurtzite", "fault": "prismatic stacking fault on (1 1 -2 0), with a shift of 1/2[1 -1 0 1]", "guest": "Y on a site of Ga, neutral", "series": ["Guests on sites of Ga at the prismatic stacking fault on (1 1 -2 0), with a shift of 1/2[1 -1 0 1] in wurtzite GaN"], "definition": "A segregation energy is that of the cell with the guest at a site, less that with it at the reference, 12.0 Å from the fault's middle. A negative one means that the fault binds the guest. The record is for this charge alone, which needn't be the stable one.", "method": "r²SCAN, with plane waves and PAW, in a fixed periodic cell of 240 sites, in which the faults lie 24 Å apart and the guest 10.4 Å from its images. The learned potential PET-MAD, which knows no charge, relaxed 24 starts, with the guest or its neighbours pushed off each site. r²SCAN relaxed every atom, from each ideal site, shaken and without symmetry. The plane waves faded out smoothly about a cutoff of 510 eV, with Gaussian smearing of 0.01 eV, and energies are taken to zero width. The k-mesh was 2×2×1, shifted off Γ. The DFT code's search for lower electronic states ran on each final structure, and included magnetic ones. HSE06 and PBEsol repeated the main sites as single points on r²SCAN's structures, at 480 and 480 eV. The structures were scaled by 1.000 for PBEsol, which brings the pure host to that functional's own volume. There is no spin–orbit coupling, and no vibration or temperature. Neighbours are listed out to 2.37 Å, or to 1.22 times the nearest one's distance if that is more.", "known_errors": "No segregation energy has been checked against a measurement. Wider or longer cells moved ten guests' energies by 0.003 eV (3%) on average, and at most by 0.019. A search with about three times the starts, and harder shakes, changed one of 32 cases drawn at random by over 0.01 eV: an interstitial H, by 0.08. None of those guests had a lone pair.", "segregation_energy_on_the_site_nearest_the_fault's_middle_eV": {"r2SCAN": -0.351, "HSE06": -0.315, "PBEsol": -0.309}, "agreement": "The methods agree on the sign. They span 0.042, or 13% of their mean size.", "sites": [{"height_ang": 0.92, "segregation_energy_eV": {"r2SCAN": -0.351, "HSE06": -0.315, "PBEsol": -0.309}, "r2SCAN": {"without_the_guest": {"neighbours_ang": "1 N at 1.914, 1 N at 1.942, 1 N at 1.960, 1 N at 2.017", "bader_charge_e": 1.65}, "neighbours_ang": "1 N at 2.180, 2 N at 2.191, 1 N at 2.322", "move_off_the_site_ang": 0.31, "bader_charge_e": 2.02, "gap_on_a_mesh_that_misses_the_band_edges_eV": 3.15}}, {"height_ang": 2.47, "segregation_energy_eV": {"r2SCAN": 0.231, "HSE06": 0.228, "PBEsol": 0.209}, "r2SCAN": {"without_the_guest": {"neighbours_ang": "1 N at 1.902, 1 N at 1.936, 1 N at 1.945, 1 N at 1.954", "bader_charge_e": 1.68}, "neighbours_ang": "1 N at 2.123, 1 N at 2.176, 2 N at 2.191", "move_off_the_site_ang": 0.06, "bader_charge_e": 2.0, "gap_on_a_mesh_that_misses_the_band_edges_eV": 3.18}}, {"height_ang": 4.07, "segregation_energy_eV": {"r2SCAN": -0.017}, "r2SCAN": {"without_the_guest": {"neighbours_ang": "2 N at 1.945, 2 N at 1.950", "bader_charge_e": 1.67}, "neighbours_ang": "2 N at 2.180, 1 N at 2.186, 1 N at 2.204", "move_off_the_site_ang": 0.07, "bader_charge_e": 2.0, "gap_on_a_mesh_that_misses_the_band_edges_eV": 3.19}}, {"height_ang": 5.66, "segregation_energy_eV": {"r2SCAN": 0.009}, "r2SCAN": {"without_the_guest": {"neighbours_ang": "3 N at 1.945, 1 N at 1.954", "bader_charge_e": 1.67}, "neighbours_ang": "3 N at 2.181, 1 N at 2.205", "move_off_the_site_ang": 0.07, "bader_charge_e": 2.0, "gap_on_a_mesh_that_misses_the_band_edges_eV": 3.19}}, {"height_ang": -10.44, "segregation_energy_eV": {"r2SCAN": -0.002}, "r2SCAN": {"without_the_guest": {"neighbours_ang": "3 N at 1.946, 1 N at 1.953", "bader_charge_e": 1.67}, "neighbours_ang": "3 N at 2.181, 1 N at 2.205", "move_off_the_site_ang": 0.07, "bader_charge_e": 2.0, "gap_on_a_mesh_that_misses_the_band_edges_eV": 3.2}}, {"height_ang": 12.03, "role": "the reference", "stands_at_eV": 0.0, "r2SCAN": {"without_the_guest": {"neighbours_ang": "3 N at 1.946, 1 N at 1.953", "bader_charge_e": 1.67}, "neighbours_ang": "3 N at 2.181, 1 N at 2.205", "move_off_the_site_ang": 0.07, "bader_charge_e": 2.0, "gap_on_a_mesh_that_misses_the_band_edges_eV": 3.2}}], "relaxation_volume_at_the_reference_from_the_cell's_pressure_r2SCAN_ang3": 11.5, "clean_fault_r2SCAN": {"energy_mJ_per_m2": 1021, "expansion_along_the_normal_ang": 0.185, "volume_for_each_site_ang3": 11.47}, "perfect_crystal_r2SCAN": {"space_group": "P6_3mc (186)", "unstrained_cell_to_which_the_indices_refer": {"a_ang": 3.184, "b_ang": 3.184, "c_ang": 5.184, "alpha": 90.0, "beta": 90.0, "gamma": 120.0}, "bulk_modulus_at_fixed_shape_and_sites_GPa": 197, "unstrained_gap_eV": 2.37}, "structures_r2SCAN": {"about": "The atoms are those nearest the guest, in Å from it, with z along the fault's normal.", "cell_ang": [[10.369, 0.0, 0.0], [0.0, 11.029, 0.0], [-2.592, 0.0, 24.063]], "at_a_height_of_0.92_ang": ["Y 0.000 0.000 0.000", "N 0.679 0.749 1.932", "N 0.681 -0.366 -2.048", "N -2.181 -0.227 0.064", "N 0.592 -2.245 0.027", "Ga -0.061 -2.186 -1.811", "Ga -0.057 2.500 1.749", "N 3.100 -0.227 0.066", "Ga 2.571 0.663 1.712", "Ga 2.578 -0.343 -1.869", "Ga -2.721 0.641 1.655", "N 0.576 3.225 0.073", "Ga -2.717 -0.303 -1.809", "Ga 2.516 -2.172 0.064", "Ga -0.070 -0.297 3.317", "Ga -2.691 -2.140 0.077", "Ga -0.074 -3.067 1.602", "N -2.016 -2.193 -1.776", "Ga -0.064 0.605 -3.448", "N -2.011 2.457 1.661"], "at_the_reference": ["Y 0.000 0.000 0.000", "N 0.647 1.032 1.809", "N 0.647 1.032 -1.809", "N 0.646 -2.083 0.000", "N -2.205 -0.002 0.000", "N 3.089 -0.001 0.000", "Ga 2.563 0.948 1.653", "Ga 2.563 0.948 -1.653", "Ga 2.563 -1.907 0.000", "Ga -0.063 2.801 -1.649", "Ga -0.063 2.801 1.649", "Ga -0.064 -2.827 -1.614", "Ga -0.064 -2.827 1.614", "Ga -0.064 0.013 -3.262", "Ga -0.064 0.013 3.262", "Ga -2.713 0.924 1.610", "Ga -2.713 0.924 -1.610", "Ga -2.713 -1.858 0.000"]}, "run_times": ["r²SCAN relaxation of the perfect crystal, in the DFT code (4 atoms): 12 s on 8 vCPUs (AMD EPYC).", "a search of a boundary's structures on the learned potential PET-MAD (60 atoms): 46 s on 16 vCPUs (AMD EPYC).", "r²SCAN relaxation of a fault, with single points of it and of the perfect crystal, in the DFT code (60 atoms): 368 s on 16 vCPUs (AMD EPYC).", "a search of a guest's sites and forms on the learned potential PET-MAD (240 atoms): 133 s on 16 vCPUs (AMD EPYC).", "r²SCAN runs of the wide cell without a guest, in the DFT code, 2 runs (240 atoms): 24 to 142 s each on 16 vCPUs (AMD EPYC, Intel Xeon).", "r²SCAN relaxation and single point of a guest at one site, in the DFT code, 6 runs (240 atoms): 484 to 1,241 s each on 16 vCPUs (AMD EPYC, Intel Xeon).", "HSE06 single points on r²SCAN's structures, in the DFT code (240 atoms): 4,728 s on 32 vCPUs (AMD EPYC 9755).", "PBEsol search for the perfect crystal's volume, in the DFT code (4 atoms): 4 s on 8 vCPUs (AMD EPYC).", "PBEsol single points on r²SCAN's structures, in the DFT code, 3 runs (240 atoms): 157 to 240 s each on 16 vCPUs (AMD EPYC, Intel Xeon 6975P-C)."]}